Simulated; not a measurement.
{"property": "segregation of a dopant, solute or vacancy to a planar fault", "host": "TiN", "host_structure": "rock-salt", "fault": "top of the slip by 1/2[1 -1 0] on (1 1 0)", "guest": "Ta on a site of Ti", "series": ["Guests on sites of Ti at the top of the slip by 1/2[1 -1 0] on (1 1 0) in rock-salt TiN"], "definition": "A segregation energy is that of the cell with the guest at a site, less that with it at the reference, 11.4 Å from the fault's middle. A negative one means that the fault binds the guest. The crystal has slipped by 0.50 of the vector, where its energy is highest, so a negative one lowers the barrier to slip.", "method": "r²SCAN, with plane waves and PAW, in a fixed periodic cell of 120 sites, in which the faults lie 23 Å apart and the guest 7.3 Å from its images. The learned potential PET-MAD, which knows no charge, relaxed 15 starts, with the guest or its neighbours pushed off each site. r²SCAN relaxed every atom, from each ideal site, keeping each start's symmetry, with each atomic plane's centre held sideways. The plane waves faded out smoothly about a cutoff of 510 eV, with Gaussian smearing of 0.2 eV, and energies are taken to zero width. It was relaxed on 4×4×1 k-points, and its energy is on 10×10×2. The DFT code's search for lower electronic states ran on each final structure, on the coarser mesh, and included magnetic ones. PBEsol and RPBE repeated the main sites as single points on r²SCAN's structures, at 480 and 480 eV. The structures were scaled by 0.993 for PBEsol and 1.010 for RPBE, which brings the pure host to that functional's own volume. There is no spin–orbit coupling, and no vibration or temperature. Neighbours are listed out to 2.58 Å, or to 1.22 times the nearest one's distance if that is more.", "known_errors": "These segregation energies haven't been checked against measurements. Wider or longer cells, or denser k-meshes, moved the energies of ten substitutional solutes in nonmagnetic elemental metals by 0.005 eV (5%) on average, and at most by 0.02. Larger cells weren't tried in compounds. A search with three times the starts and no symmetry changed one of 13 cases drawn at random, none of them an interstitial, by over 0.01 eV. That was Ni in TiN, by 0.06, which can leave its site in several directions. A metal's expansion is an estimate, corrected by the finer mesh's stress and a guessed stiffness, and can differ by 0.05 Å from its relaxed structure's.", "segregation_energy_on_the_site_nearest_the_fault's_middle_eV": {"r2SCAN": -0.131, "PBEsol": -0.133, "RPBE": -0.101}, "agreement": "The methods agree on the sign. They span 0.032, or 26% of their mean size.", "sites": [{"height_ang": 1.0, "segregation_energy_eV": {"r2SCAN": -0.131, "PBEsol": -0.133, "RPBE": -0.101}, "r2SCAN": {"without_the_guest": {"neighbours_ang": "1 N at 1.997, 2 N at 2.047, 2 N at 2.116", "bader_charge_e": 1.76}, "neighbours_ang": "1 N at 2.012, 2 N at 2.099, 2 N at 2.130", "move_off_the_site_ang": 0.03, "bader_charge_e": 1.97, "segregation_on_the_coarser_mesh_eV": -0.132}}, {"height_ang": 2.41, "segregation_energy_eV": {"r2SCAN": -0.052, "PBEsol": -0.057, "RPBE": -0.052}, "r2SCAN": {"without_the_guest": {"neighbours_ang": "2 N at 2.065, 2 N at 2.116, 2 N at 2.128", "bader_charge_e": 1.86}, "neighbours_ang": "2 N at 2.090, 4 N at 2.140", "move_off_the_site_ang": 0.01, "bader_charge_e": 2.22, "segregation_on_the_coarser_mesh_eV": -0.057}}, {"height_ang": 3.91, "segregation_energy_eV": {"r2SCAN": -0.018}, "r2SCAN": {"without_the_guest": {"neighbours_ang": "2 N at 2.116, 4 N at 2.124", "bader_charge_e": 1.81}, "neighbours_ang": "2 N at 2.135, 4 N at 2.141", "move_off_the_site_ang": 0.0, "bader_charge_e": 2.15, "segregation_on_the_coarser_mesh_eV": -0.02}}, {"height_ang": 9.9, "segregation_energy_eV": {"r2SCAN": 0.0}, "r2SCAN": {"without_the_guest": {"neighbours_ang": "6 N at 2.116", "bader_charge_e": 1.83}, "neighbours_ang": "6 N at 2.135", "move_off_the_site_ang": 0.0, "bader_charge_e": 2.19, "segregation_on_the_coarser_mesh_eV": -0.004}}, {"height_ang": 11.39, "role": "the reference", "stands_at_eV": 0.0, "r2SCAN": {"without_the_guest": {"neighbours_ang": "6 N at 2.116", "bader_charge_e": 1.83}, "neighbours_ang": "6 N at 2.135", "move_off_the_site_ang": 0.0, "bader_charge_e": 2.19}}], "relaxation_volume_at_the_reference_from_the_cell's_pressure_r2SCAN_ang3": 2.7, "clean_fault_r2SCAN": {"energy_mJ_per_m2": 1446, "expansion_along_the_normal_ang": 0.37, "volume_for_each_site_ang3": 9.63}, "perfect_crystal_r2SCAN": {"space_group": "Fm-3m (225)", "unstrained_cell_to_which_the_indices_refer": {"a_ang": 4.232, "b_ang": 4.232, "c_ang": 4.232, "alpha": 90.0, "beta": 90.0, "gamma": 90.0}, "bulk_modulus_at_fixed_shape_and_sites_GPa": 296}, "structures_r2SCAN": {"about": "The atoms are those nearest the guest, in Å from it, with z along the fault's normal.", "cell_ang": [[5.985, -4.232, 0.0], [5.985, 4.232, 0.0], [0.0, -2.116, 22.804]], "at_a_height_of_1.0_ang": ["Ta 0.000 0.000 0.000", "N 0.000 0.000 -2.012", "N -1.495 0.000 1.473", "N 1.495 0.000 1.473", "N 0.000 2.130 0.005", "N 0.000 -2.130 0.005", "Ti 0.000 -2.144 -2.011", "Ti 0.000 2.144 -2.011", "Ti 0.000 -0.001 2.966", "Ti 2.974 0.000 0.019", "Ti -2.974 0.000 0.019", "Ti -1.506 2.134 1.457", "Ti 1.506 2.134 1.457", "Ti -1.506 -2.134 1.456", "Ti 1.506 -2.134 1.456", "N 2.995 0.000 -1.979", "N -2.995 0.000 -1.979", "N 0.000 2.118 2.957", "N 0.000 -2.118 2.957", "N -2.993 -2.116 0.014", "N 2.993 -2.116 0.014", "Ti -1.505 0.000 -3.418", "Ti 1.505 0.000 -3.418"], "at_the_reference": ["Ta 0.000 0.000 0.000", "N 1.507 0.000 -1.511", "N -1.507 0.000 1.511", "N 1.507 0.000 1.511", "N -1.507 0.000 -1.511", "N 0.000 -2.136 0.000", "N 0.000 2.136 0.000", "Ti 3.015 0.000 0.000", "Ti -3.015 0.000 0.000", "Ti 1.509 -2.133 -1.510", "Ti -1.509 2.133 1.510", "Ti 1.509 2.133 1.510", "Ti -1.509 -2.133 -1.510", "Ti 1.509 -2.133 1.510", "Ti -1.509 2.133 -1.510", "Ti 1.509 2.133 -1.510", "Ti -1.509 -2.133 1.510", "Ti 0.000 0.000 -3.032", "Ti 0.000 0.000 3.032", "N -2.993 2.116 0.000", "N 2.993 2.116 0.000", "N 0.000 -2.115 2.998", "N 0.000 -2.115 -2.998", "N 0.000 2.115 2.998", "N 0.000 2.115 -2.998"]}, "run_times": ["r²SCAN relaxation of the perfect crystal, in the DFT code (2 atoms): 21 s on 8 vCPUs (AMD EPYC).", "r²SCAN single points of the perfect crystal, in the DFT code (30 atoms): 442 s on 8 vCPUs (AMD EPYC).", "r²SCAN relaxations and single points along a slip, in the DFT code, 6 runs (30 atoms): 153 to 212 s each on 16 vCPUs (AMD EPYC).", "a search of a guest's sites and forms on the learned potential PET-MAD (120 atoms): 43 s on 16 vCPUs (Intel Xeon).", "r²SCAN runs of the wide cell without a guest, in the DFT code, 2 runs (120 atoms): 317 to 891 s each on 16 vCPUs (AMD EPYC, Intel Xeon).", "r²SCAN relaxation and single point of a guest at one site, in the DFT code, 5 runs (120 atoms): 1,733 to 2,708 s each on 16 vCPUs (Intel Xeon).", "PBEsol search for the perfect crystal's volume, in the DFT code (2 atoms): 8 s on 8 vCPUs (AMD EPYC).", "PBEsol single points on r²SCAN's structures, in the DFT code, 3 runs (120 atoms): 363 to 545 s each on 16 vCPUs (AMD EPYC 9755, Intel Xeon 6975P-C).", "RPBE search for the perfect crystal's volume, in the DFT code (2 atoms): 6 s on 8 vCPUs (AMD EPYC).", "RPBE single points on r²SCAN's structures, in the DFT code, 3 runs (120 atoms): 385 to 694 s each on 16 vCPUs (AMD EPYC 9755, Intel Xeon 6975P-C)."]}